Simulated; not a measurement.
{"formula": "LiLaSiO4", "space_group": "P2_1/c", "property": "orbital make-up of the electronic states", "method": {"name": "r²SCAN, with Löwdin's projections of the states", "program": "our DFT code", "known_error": "In our tests on 61 crystals, our DFT code and VASP agreed within 0.05 eV on a centre and 1 point on a share nine times in ten, but another choice of orbitals often changes a share by 10 to 60% of itself, and typically moves a centre by 0.1 eV, or by 0.3 for an early metal's d and 0.7 for a metal's p."}, "notes": ["Our DFT code projects the states on free atoms' orbitals, made orthogonal by Löwdin's method, and our own script averages over energy, so counts and shares are approximate.", "A shell's centre is the mean energy of the middle 80% of its filled states, over all its element's atoms, and its marks are the means around their 10% and 90% points. Its count includes its share of the bonds, so a formally empty shell has one too.", "What a shell has below the lowest energy that is counted, as in the 2s bands of N, O and F, is left out, so its count can be short.", "Energies are from the valence-band top, and states are counted down to −12 eV. A shell may have gaps between its marks, so its centre is a mean and needn't be a level. Weight in a distant band can pull a mark far out, and the centre too.", "The shares of the highest filled and the lowest empty state are means over any states that are degenerate with them. Those within 0.3 eV can differ, since a flatter band nearby can outweigh that state.", "The d shell of La is wide enough to take in part of the neighbours' states, so its weight in the filled states can be too high.", "The f shell of La is empty in the free atom, so its count is mixed in from other states, and its weight in the filled states depends much on the projection.", "r²SCAN puts the empty f levels of La too low, so their share of the lowest empty states can be too high.", "The remaining notes are on the crystal's structure and ground state.", "The gap in r²SCAN is typically 20 to 30% too narrow, by our tests."], "caution": "Some of these results are doubtful; see the notes after them.", "structure": {"cell": {"a": 5.602, "b": 6.43, "c": 11.29, "beta": 112.73}, "sites": [["Li", "4e", 0.0702, 0.1301, 0.4248], ["La", "4e", 0.4393, 0.6193, 0.6485], ["Si", "4e", 0.0858, 0.6533, 0.3558], ["O", "4e", 0.1651, 0.6629, 0.9641], ["O", "4e", 0.2046, 0.0625, 0.938], ["O", "4e", 0.2261, 0.143, 0.2234], ["O", "4e", 0.2272, 0.6621, 0.2528]], "relaxed_in": "r²SCAN", "starting_structure": "a guess, made by putting other elements into another crystal's structure, and relaxing or resizing it with learned potentials"}, "values": {"filled_shells": {"La 5d": {"electrons_per_atom": 1.1, "centre_eV": -2.44, "lower_mark_eV": -4.3, "upper_mark_eV": -0.8}, "La 4f": {"electrons_per_atom": 0.2, "centre_eV": -1.46, "lower_mark_eV": -3.9, "upper_mark_eV": -0.3}, "Si 3p": {"electrons_per_atom": 0.9, "centre_eV": -3.47, "lower_mark_eV": -4.0, "upper_mark_eV": -2.2}, "O 2p": {"electrons_per_atom": 5.0, "centre_eV": -1.86, "lower_mark_eV": -4.2, "upper_mark_eV": -0.4}}, "shares_within_0.3_eV_of_the_valence_band_top_percent": {"O 2p": 95, "La 4f": 1, "La 5d": 1, "the rest": 3}, "shares_within_0.3_eV_of_the_conduction_band_bottom_percent": {"La 4f": 34, "La 5d": 17, "O 2p": 3, "Si 3p": 1, "the rest": 45}, "shares_of_the_highest_filled_state_percent": {"O 2p": 96, "La 5d": 1, "La 4f": 1, "the rest": 2}, "shares_of_the_lowest_empty_state_percent": {"La 4f": 22, "La 5d": 15, "O 2p": 2, "Si 3p": 1, "the rest": 60}}, "ground_state": {"method": "r²SCAN", "program": "our DFT code", "energy_above_hull_meV_per_atom": 22, "magnetic_order": "none"}, "notes_on_the_results": {"notes": ["The rest of the states lies in shells that aren't named, such as most elements' outer s, or in no orbital, as between the atoms. At the conduction-band bottom it is so large that the named shells are a poor description. Most metals' empty p shells aren't projected on, so their neighbours' counts and shares take in part of that weight."]}, "run_times": {"this_property": ["Our DFT code, r²SCAN single point with density of states (28 atoms, 60 k-points, 540-point k-mesh for the density of states): 2.1 min on 16 vCPUs (Intel Xeon)."]}}